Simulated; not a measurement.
{"series": "Adsorption of the fluorocarbons on W(110), with half a layer of O in threefold hollows (2×1)", "what_changes": "the carbon frame", "about": "These values are gathered from the members' own records, and the series may have further members that aren't given here. A pair of members is compared in the methods that have both. The methods disagree on it if two put it in opposite orders, each by more than any stated margin, and it's otherwise too close to tell if one is within that margin. Signs are counted likewise. A percentage is null where the mean size is within the margin. Agreement between methods doesn't show that they're right.", "quantities": [{"quantity": "adsorption energy, in eV", "methods_and_checks": ["Plane-wave PAW DFT, with one adsorbate in a periodic slab's cell. A learned potential proposed the poses, r²SCAN+rVV10 relaxed the best, and the other functionals took its lowest structure, which they relaxed again on metals and left as it was elsewhere, so another form may be lower in them. Each value is for the lowest structure found in which the adsorbate stays whole, counted from the clean slab and the free adsorbate, and is negative for binding. A member that reacted in every start, or in effect in its lowest structure, is missing. Reactions weren't searched for and no barrier was calculated, so a member with no remark on a lower product may be only metastable too. Members can also differ in their cell, as each one's coverage shows, and unlike surfaces in their slab's thickness and in how fully they're ended."], "members": [{"member": "CF4", "note": "0.9 per nm²; no bond to the surface; its class is unchecked against measurements", "r²SCAN+rVV10": -0.26, "rev-vdW-DF2": -0.17, "vdW-DF2": -0.2}, {"member": "C4F6", "note": "0.9 per nm²; C bonded to the surface's W at 2.21 Å; its class is unchecked against measurements", "r²SCAN+rVV10": -0.89, "rev-vdW-DF2": -0.53, "vdW-DF2": -0.13}, {"member": "C4F8", "note": "0.9 per nm²; no bond to the surface; its class is unchecked against measurements", "r²SCAN+rVV10": -0.48, "rev-vdW-DF2": -0.32, "vdW-DF2": -0.37}], "agreement": {"margin": 0.05, "all methods": {"on_each_member's_sign": {"agree": 3, "disagree": 0}, "on_each_pair's_order": {"agree": 1, "disagree": 2}}, "rev-vdW-DF2 against r²SCAN+rVV10": {"on_each_member's_sign": {"agree": 3, "disagree": 0}, "on_each_pair's_order": {"agree": 3, "disagree": 0}, "mean_difference": 0.203, "mean_absolute_difference_as_percent_of_the_mean_size": 37.4, "mean_absolute_difference_in_changes_between_members_as_percent_of_their_mean_size": 42.9}, "vdW-DF2 against r²SCAN+rVV10": {"on_each_member's_sign": {"agree": 3, "disagree": 0}, "on_each_pair's_order": {"agree": 1, "disagree": 2}, "mean_difference": 0.31, "mean_absolute_difference_as_percent_of_the_mean_size": 57.1, "mean_absolute_difference_in_changes_between_members_as_percent_of_their_mean_size": 111.1}}}]}